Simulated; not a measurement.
{"series": "Wet etching of Si(OH)F₂–F, with 3 further water molecules", "what_changes": "the etchant", "about": "These values are gathered from the members' own records, and the series may have further members that aren't given here. A pair of members is compared in the methods that have both. The methods disagree on it if two put it in opposite orders, each by more than any stated margin, and it's otherwise too close to tell if one is within that margin. Signs are counted likewise. A percentage is null where the mean size is within the margin. Agreement between methods doesn't show that they're right.", "quantities": [{"quantity": "the free-energy barrier at 25 °C, in kJ/mol, as the largest rise from the separate reactants, their complex or an intermediate", "methods_and_checks": ["Each cluster is a free molecule, whose name gives the bond that breaks after a dash, or as atoms 1 and 2 of its SMILES, and one step's rate isn't a film's etch rate. The functionals' values are def2-TZVPD single points by PySCF 2.15.1, in SMD water unless another continuum is named, on B3LYP-D4's structures, which a learned potential proposed, and with B3LYP-D4's vibrations. Any CCSD(T) is Psi4 1.11's DLPNO, with MP2's correction to the basis limit and ωB97M-V's solvation. The separate reactants are the cluster alone, and the etchant with its waters, each at 1 mol/L but for water, which is pure. Every method's barrier is along the path whose top is the lowest found by ωB97M-V, though it may start from a minimum beside that path, and every method's highest free energy is on that same path, which needn't be the lowest by the other methods. These calculations missed their check against measurements. ωB97M-V's barriers are 13 kJ/mol (17%) off on average for molecules in water, and order 49 of 53 clearly different pairs rightly, but its differences are about as far off as the measured ones are large. Against films' etch rates it's 27 kJ/mol (30%) off for Si, Ge and their compounds, and 44 (54%) too low for metals' oxides. It orders only 24 of 35 clear pairs of films rightly, and wrongly makes nitride faster than silica in dilute HF, and Ge slower than Si in H₂O₂.", {"for": ["OH⁻", "H₃O⁺ (hydrolysis)", "water, helped by HF"], "about": "Water's own path also runs in such a bath, so a barrier above water's doesn't mean that this etchant slows the step."}, {"for": ["H₃O⁺ (hydrolysis)"], "about": "H₃O⁺ has to stay beside the bond, and one of its own few waters attacks, so its barrier is probably higher than in a bath. "}], "members": [{"member": "water", "note": "Associative.", "PBE0-D3(BJ)": 32.2, "r²SCAN-D4": 24.9, "LC-ωPBE-D3(BJ)": 31.9, "CCSD(T)": 45.3, "ωB97M-V in C-PCM": 42.7}, {"member": "OH⁻", "note": "Associative.", "ωB97M-V": 50.0, "PBE0-D3(BJ)": 46.8, "r²SCAN-D4": 40.9, "LC-ωPBE-D3(BJ)": 46.3, "CCSD(T)": 59.3, "ωB97M-V in C-PCM": 47.8}, {"member": "H₃O⁺ (hydrolysis)", "note": "Associative.", "PBE0-D3(BJ)": 75.8, "r²SCAN-D4": 69.4, "LC-ωPBE-D3(BJ)": 77.0, "CCSD(T)": 90.6, "ωB97M-V in C-PCM": 95.2}, {"member": "water, helped by HF", "note": "Associative.", "ωB97M-V": 67.5, "PBE0-D3(BJ)": 55.2, "r²SCAN-D4": 57.6, "LC-ωPBE-D3(BJ)": 63.2, "CCSD(T)": 73.5, "ωB97M-V in C-PCM": 69.4}]}, {"quantity": "the path's highest free energy above the separate reactants at 25 °C, in kJ/mol", "methods_and_checks": ["Each cluster is a free molecule, whose name gives the bond that breaks after a dash, or as atoms 1 and 2 of its SMILES, and one step's rate isn't a film's etch rate. The functionals' values are def2-TZVPD single points by PySCF 2.15.1, in SMD water unless another continuum is named, on B3LYP-D4's structures, which a learned potential proposed, and with B3LYP-D4's vibrations. Any CCSD(T) is Psi4 1.11's DLPNO, with MP2's correction to the basis limit and ωB97M-V's solvation. The separate reactants are the cluster alone, and the etchant with its waters, each at 1 mol/L but for water, which is pure. Every method's barrier is along the path whose top is the lowest found by ωB97M-V, though it may start from a minimum beside that path, and every method's highest free energy is on that same path, which needn't be the lowest by the other methods. These calculations missed their check against measurements. ωB97M-V's barriers are 13 kJ/mol (17%) off on average for molecules in water, and order 49 of 53 clearly different pairs rightly, but its differences are about as far off as the measured ones are large. Against films' etch rates it's 27 kJ/mol (30%) off for Si, Ge and their compounds, and 44 (54%) too low for metals' oxides. It orders only 24 of 35 clear pairs of films rightly, and wrongly makes nitride faster than silica in dilute HF, and Ge slower than Si in H₂O₂.", {"for": ["OH⁻", "H₃O⁺ (hydrolysis)", "water, helped by HF"], "about": "Water's own path also runs in such a bath, so a barrier above water's doesn't mean that this etchant slows the step."}, {"for": ["H₃O⁺ (hydrolysis)"], "about": "H₃O⁺ has to stay beside the bond, and one of its own few waters attacks, so its barrier is probably higher than in a bath. "}], "members": [{"member": "water", "PBE0-D3(BJ)": 32.2, "r²SCAN-D4": 24.9, "LC-ωPBE-D3(BJ)": 31.9, "CCSD(T)": 45.3, "ωB97M-V in C-PCM": 42.7}, {"member": "OH⁻", "ωB97M-V": 0.0, "PBE0-D3(BJ)": -0.6, "r²SCAN-D4": -8.4, "LC-ωPBE-D3(BJ)": 2.2, "CCSD(T)": 8.7, "ωB97M-V in C-PCM": -6.8}, {"member": "H₃O⁺ (hydrolysis)", "PBE0-D3(BJ)": 75.8, "r²SCAN-D4": 69.4, "LC-ωPBE-D3(BJ)": 77.0, "CCSD(T)": 90.6, "ωB97M-V in C-PCM": 95.2}, {"member": "water, helped by HF", "ωB97M-V": 42.4, "PBE0-D3(BJ)": 43.2, "r²SCAN-D4": 34.1, "LC-ωPBE-D3(BJ)": 41.5, "CCSD(T)": 56.9, "ωB97M-V in C-PCM": 55.6}]}]}